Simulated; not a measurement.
{"series": "Ordered monolayers: R–NH₂ → RNH₂*; bare Rh(111); 4.02 molecules per nm²", "what_changes": "the tail", "about": "These values are gathered from the members' own records, and the series may have further members that aren't given here. A pair of members is compared in the methods that have both. The methods disagree on it if two put it in opposite orders, each by more than any stated margin, and it's otherwise too close to tell if one is within that margin. Signs are counted likewise. A percentage is null where the mean size is within the margin. Agreement between methods doesn't show that they're right.", "quantities": [{"quantity": "the energy of the equation, per molecule, in eV", "methods_and_checks": ["Plane-wave PAW DFT in VASP 6.6.1, at 0 K with no vibrations. rev-vdW-DF2 relaxed the structures, and r²SCAN+rVV10, optB88-vdW and BEEF-vdW are single points on those. These calculations missed our marks against measured monolayers, as their changes of work function are off by 69 to 87%, mostly too negative, and their energies are unchecked. A second, harder search of 55 random layers found a packing over 0.1 eV lower for 3 of them, by up to 0.3 eV (16%). It moved their changes of work function, which depend strongly on the packing, by about 0.14 eV (12%) on average, and by up to 1.6 eV."], "members": [{"member": "R = butyl", "rev-vdW-DF2": -1.35, "r²SCAN+rVV10": -1.51, "optB88-vdW": -1.48, "BEEF-vdW": -0.84}, {"member": "R = phenyl", "note": "Not every molecule has a bond to the face, going by distances. A ring has leant over, and binds the metal through its own carbons, so its values are unlike an upright layer's, which in BEEF-vdW is often the lower.", "rev-vdW-DF2": -1.62, "r²SCAN+rVV10": -1.86, "optB88-vdW": -1.58, "BEEF-vdW": -0.8}, {"member": "R = octyl", "rev-vdW-DF2": -1.71, "r²SCAN+rVV10": -1.89, "optB88-vdW": -1.98, "BEEF-vdW": -1.13}, {"member": "R = dodecyl", "rev-vdW-DF2": -2.07, "r²SCAN+rVV10": -2.26, "optB88-vdW": -2.48, "BEEF-vdW": -1.4}, {"member": "R = octadecyl", "rev-vdW-DF2": -2.61, "r²SCAN+rVV10": -2.81, "optB88-vdW": -3.23, "BEEF-vdW": -1.78}], "agreement": {"margin": 0.1, "all methods": {"on_each_member's_sign": {"agree": 5, "disagree": 0}, "on_each_pair's_order": {"agree": 8, "disagree": 0, "too_close_to_tell": 2}}, "r²SCAN+rVV10 against rev-vdW-DF2": {"on_each_member's_sign": {"agree": 5, "disagree": 0}, "on_each_pair's_order": {"agree": 9, "disagree": 0, "too_close_to_tell": 1}, "mean_difference": -0.194, "mean_absolute_difference_as_percent_of_the_mean_size": 10.4, "mean_absolute_difference_in_changes_between_members_as_percent_of_their_mean_size": 6.1}, "optB88-vdW against rev-vdW-DF2": {"on_each_member's_sign": {"agree": 5, "disagree": 0}, "on_each_pair's_order": {"agree": 8, "disagree": 0, "too_close_to_tell": 2}, "mean_difference": -0.278, "mean_absolute_difference_as_percent_of_the_mean_size": 15.7, "mean_absolute_difference_in_changes_between_members_as_percent_of_their_mean_size": 53.9}, "BEEF-vdW against rev-vdW-DF2": {"on_each_member's_sign": {"agree": 5, "disagree": 0}, "on_each_pair's_order": {"agree": 8, "disagree": 0, "too_close_to_tell": 2}, "mean_difference": 0.682, "mean_absolute_difference_as_percent_of_the_mean_size": 36.4, "mean_absolute_difference_in_changes_between_members_as_percent_of_their_mean_size": 29.6}}}, {"quantity": "the change of work function, in eV", "methods_and_checks": ["Plane-wave PAW DFT in VASP 6.6.1, at 0 K with no vibrations. rev-vdW-DF2 relaxed the structures, and r²SCAN+rVV10, optB88-vdW and BEEF-vdW are single points on those. These calculations missed our marks against measured monolayers, as their changes of work function are off by 69 to 87%, mostly too negative, and their energies are unchecked. A second, harder search of 55 random layers found a packing over 0.1 eV lower for 3 of them, by up to 0.3 eV (16%). It moved their changes of work function, which depend strongly on the packing, by about 0.14 eV (12%) on average, and by up to 1.6 eV."], "members": [{"member": "R = butyl", "rev-vdW-DF2": -2.86, "r²SCAN+rVV10": -2.89, "optB88-vdW": -2.86, "BEEF-vdW": -2.78}, {"member": "R = phenyl", "note": "Not every molecule has a bond to the face, going by distances. A ring has leant over, and binds the metal through its own carbons, so its values are unlike an upright layer's, which in BEEF-vdW is often the lower.", "rev-vdW-DF2": -1.95, "r²SCAN+rVV10": -1.94, "optB88-vdW": -1.9, "BEEF-vdW": -1.79}, {"member": "R = octyl", "rev-vdW-DF2": -2.88, "r²SCAN+rVV10": -2.9, "optB88-vdW": -2.88, "BEEF-vdW": -2.8}, {"member": "R = dodecyl", "rev-vdW-DF2": -2.87, "r²SCAN+rVV10": -2.89, "optB88-vdW": -2.87, "BEEF-vdW": -2.79}, {"member": "R = octadecyl", "rev-vdW-DF2": -2.88, "r²SCAN+rVV10": -2.9, "optB88-vdW": -2.87, "BEEF-vdW": -2.79}], "agreement": {"margin": 0.3, "all methods": {"on_each_member's_sign": {"agree": 5, "disagree": 0}, "on_each_pair's_order": {"agree": 4, "disagree": 0, "too_close_to_tell": 6}}, "r²SCAN+rVV10 against rev-vdW-DF2": {"on_each_member's_sign": {"agree": 5, "disagree": 0}, "on_each_pair's_order": {"agree": 4, "disagree": 0, "too_close_to_tell": 6}, "mean_difference": -0.016, "mean_absolute_difference_as_percent_of_the_mean_size": 0.7, "mean_absolute_difference_in_changes_between_members_as_percent_of_their_mean_size": 4.3}, "optB88-vdW against rev-vdW-DF2": {"on_each_member's_sign": {"agree": 5, "disagree": 0}, "on_each_pair's_order": {"agree": 4, "disagree": 0, "too_close_to_tell": 6}, "mean_difference": 0.012, "mean_absolute_difference_as_percent_of_the_mean_size": 0.4, "mean_absolute_difference_in_changes_between_members_as_percent_of_their_mean_size": 5.9}, "BEEF-vdW against rev-vdW-DF2": {"on_each_member's_sign": {"agree": 5, "disagree": 0}, "on_each_pair's_order": {"agree": 4, "disagree": 0, "too_close_to_tell": 6}, "mean_difference": 0.098, "mean_absolute_difference_as_percent_of_the_mean_size": 3.6, "mean_absolute_difference_in_changes_between_members_as_percent_of_their_mean_size": 9.0}}}]}